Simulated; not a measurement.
{"formula": "K2GaI5", "space_group": "I4mm", "property": "orbital make-up of the electronic states", "method": {"name": "r²SCAN+rVV10, with Löwdin's projections of the states", "program": "our DFT code", "known_error": "In our tests on 61 crystals, our DFT code and VASP agreed within 0.05 eV on a centre and 1 point on a share nine times in ten, but another choice of orbitals often changes a share by 10 to 60% of itself, and typically moves a centre by 0.1 eV, or by 0.3 for an early metal's d and 0.7 for a metal's p."}, "notes": ["Our DFT code projects the states on free atoms' orbitals, made orthogonal by Löwdin's method, and our own script averages over energy, so counts and shares are approximate.", "A shell's centre is the mean energy of the middle 80% of its filled states, over all its element's atoms, and its marks are the means around their 10% and 90% points. Its count includes its share of the bonds, so a formally empty shell has one too.", "Energies are from the valence-band top, and states are counted down to −17 eV. A shell may have gaps between its marks, so its centre is a mean and needn't be a level. Weight in a distant band can pull a mark far out, and the centre too.", "The shares of the highest filled and the lowest empty state are means over any states that are degenerate with them. Those within 0.3 eV can differ, since a flatter band nearby can outweigh that state.", "The rest of the states lies in shells that aren't named, such as most elements' outer s, or in no orbital, as between the atoms. Most metals' empty p shells aren't projected on, so their neighbours' counts and shares take in part of that weight.", "These states are calculated without spin–orbit coupling, which would split I 5p.", "The remaining notes are on the crystal's structure and ground state.", "The gap of a halide in r²SCAN+rVV10 is typically 25 to 35% too narrow, by our tests.", "With spin–orbit coupling a gap in r²SCAN+rVV10 is usually too narrow, so it needn't be nearer the real one than the gap without."], "structure": {"cell": {"a": 8.545, "c": 9.414}, "sites": [["K", "4b", 0, 0.5, 0], ["Ga", "2a", 0, 0, 0.1971], ["I", "2a", 0, 0, 0.9257], ["I", "8c", 0.2221, 0.2221, 0.2569]], "relaxed_in": "r²SCAN+rVV10", "starting_structure": "a guess, made by putting other elements into a known structure and scaling its cell"}, "values": {"filled_shells": {"K 3p": {"electrons_per_atom": 6.0, "centre_eV": -13.61, "lower_mark_eV": -13.6, "upper_mark_eV": -13.6}, "Ga 4s": {"electrons_per_atom": 1.1, "centre_eV": -6.68, "lower_mark_eV": -12.6, "upper_mark_eV": -5.0}, "Ga 4p": {"electrons_per_atom": 1.8, "centre_eV": null, "lower_mark_eV": null, "upper_mark_eV": -1.9}, "I 5p": {"electrons_per_atom": 5.4, "centre_eV": -1.64, "lower_mark_eV": -3.4, "upper_mark_eV": -0.5}}, "shares_within_0.3_eV_of_the_valence_band_top_percent": {"I 5p": 97, "Ga 4p": 1, "the rest": 2}, "shares_within_0.3_eV_of_the_conduction_band_bottom_percent": {"I 5p": 50, "Ga 4s": 39, "Ga 4p": 3, "the rest": 8}, "shares_of_the_highest_filled_state_percent": {"I 5p": 99, "the rest": 1}, "shares_of_the_lowest_empty_state_percent": {"I 5p": 47, "Ga 4s": 41, "Ga 4p": 1, "the rest": 10}}, "ground_state": {"method": "r²SCAN+rVV10", "program": "our DFT code", "energy_above_hull_meV_per_atom": 130, "magnetic_order": "none"}, "notes_on_the_results": {"notes": ["Part of Ga 4p lies far down, among the s bands, which pull its lower mark down to −12.0 eV, and can pull its centre too, which comes out at −5.42 eV, so neither is given as a value.", "The highest energy at which K 3p holds most of the states is −13.54 eV, and the next band begins 0.75 eV above that."]}, "run_times": {"this_property": ["Our DFT code, r²SCAN+rVV10 single point with density of states (8 atoms, 4×4×4 k-mesh, 9×9×9 k-mesh for the density of states): 14 s on 16 vCPUs (AMD EPYC)."]}}